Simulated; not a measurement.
{"property": "local vibrational modes of a defect", "host": "β-Ga₂O₃", "formula": "Ga2O3", "defect": "Be on a site of Ga paired with C on a site of O", "symbol": "Be_Ga–C_O", "charge": "+1", "space_group_of_the_host": "C2/m", "series": ["Local modes of C on a site of O paired with another defect, in β-Ga₂O₃", "Local modes of Be_Ga–C_O in β-Ga₂O₃, by charge", "Local modes of Be_Ga–C_O(+1) across hosts"], "method": "Every value is calculated by DFT, and not measured, in the plane-wave PAW program VASP 6.6.1, and is in the meta-GGA r²SCAN unless it's under another method's name. The cell has 80 sites, on the lattice of r²SCAN in our DFT code, with one mean-value k-point, a cutoff of 500 eV and the PAW files Be, C_GW_new, Ga_d_GW and O_GW_new. Its charge has a uniform background, and its forces no correction for that. Each run began with a rough one in PBEsol, from neutral atoms, whose mismatch in charge can set off a BRMIX warning there. The form and spin that it starts from were the lowest at this charge in HSE06, in a search of many sites, shapes and spins in our DFT code, on an earlier build, in which this charge is stable for some Fermi levels. That leaves out states whose carrier spreads into the host's bands. Such a search misses a lower form in about 4% of cases. r²SCAN relaxed that start, and moved each light atom (C#2 and Be#1) by ±0.02 Å along three axes. The other force constants began as the perfect supercell's in r²SCAN, with guessed springs for new bonds. Those that a local mode needs were then calculated, by further moves along it, until at least 95% of it lay along calculated moves. That analysis is by our own code. To compare methods, the screened hybrid HSE06 and the GGAs PBEsol and RPBE were each set to relax the defect in that cell, and to move it there along the highest of those modes, up to three (only the highest of a degenerate set), allowing for a small change in their shape. All keep that one lattice. Each method's own would change its values. There is no dispersion term, spin–orbit coupling, temperature or zero-point expansion of the lattice.", "lab_check": "For modes of heavier atoms, r²SCAN passed a check against 45 measured lines in semiconductors, with none in an oxide. It found no mode for one. Its harmonic values of the rest were 2.0% off on average and 9% at worst, and its changes between defects in one host were 8% off, with the right sign in 269 of the 270 that were over 3%. HSE06 was about 2% off, and PBEsol and RPBE 3 to 4% too low. Over both H and heavier atoms, 45 isotope shifts were 4.6% off. Most of the measured lines were read in abstracts, reviews and tables, and no mode in a gap of the host's bands was among them.", "known_error": "In 95 defects in oxides, nitrides and other crystals with wide gaps, a cell of about twice this size changed local modes by 0.5% on average and 2.6% at most, but for one that relaxed otherwise. A 2×2×2 k-mesh changed those of about 120 defects by 0.2% on average and 3% at most. Harder PAW files at 950 eV changed 115 defects' modes by 0.5% on average and 7% at most. Moving every atom changed three defects' by at most 0.2%. A mode near a band's edge can count as local in one cell and not in another, and one can be missed if it's weakly localised, above all in a gap, or if it lies mostly on a displaced neighbour. Under 1,000 cm⁻¹ HSE06's values, which come from its forces, are now and then rough. ", "definitions": "A local mode here lies outside the perfect crystal's phonon bands (over 1% above their top, or in a gap and 2.5% clear of them), and has at least 30% of its kinetic energy on the light atoms and their neighbours. The defect's other atoms may have modes of their own, which are given apart, and only where they were calculated and lie over 2% above the bands. The point group is that of the atoms within about 3 Å of the defect, to 0.05 Å. Modes that it makes degenerate are given as one, at their mean, since the cell's shape and its k-points can split them, and can lower the point group too. Wavenumbers are harmonic unless they're called anharmonic, and are for each element's commonest isotope. Whether a mode shows in infrared absorption or Raman scattering isn't calculated. A light atom's force constants and own wavenumbers are with every other atom held, along its three principal axes, and aren't lines of a spectrum. Its quartiles are those of the wavenumbers among which its kinetic energy along that axis is shared once all atoms move. Inside the host's bands these are rough, since they rest mostly on the perfect crystal's force constants, and are no sharp lines. A small v is a vacancy.", "structure_in_r²SCAN": {"shape": "One Be lies 0.80 Å from a 4-fold site of Ga, with 2 O at 1.51 to 1.55 Å and 1 C at 1.68 Å. One C lies 0.99 Å from a 4-fold site of Ga, with 1 O at 1.27 Å, 1 Be at 1.68 Å and 1 Ga at 2.04 Å. A 3-fold site of O is empty, 2.17 Å from the Be and 1.26 Å from the C. Those two atoms are 1.68 Å apart. Of the host's other atoms, these have drawn apart: Ga–O from 1.94 to 2.57 Å.", "point_group": "C1", "atoms_Å": {"Be#1": "0.000 0.000 0.000", "C#2": "0.142 -1.262 -1.105", "O#3": "-0.220 -0.826 -2.245", "O#4": "0.889 1.192 -0.271", "O#5": "-1.344 -0.239 0.726", "Ga#6": "-0.055 -3.271 -0.835"}, "largest_force_left_eV/Å": 0.009}, "electrons_in_r²SCAN": {"net_spin_μB": 0, "least_gap_within_one_spin_at_the_k_point_eV": 1.94, "energies_of_other_net_spins_above_it_unrelaxed_eV": {"2 μB": 1.18}}, "top_of_the_host's_phonon_bands_in_r²SCAN": "809 cm⁻¹, from the force constants of a perfect cell of 170 sites. Those lack the long-range field of the longest longitudinal optical waves, which may lie higher, or in a gap. Without that field a gap among the optical bands can also close, and a mode in it then isn't listed.", "local_modes": [{"r²SCAN_wavenumber_cm⁻¹": 1430, "degeneracy": 1, "lies": "77% above the host's phonon bands", "motion": "It mainly stretches O#3–C#2.", "shares_of_its_kinetic_energy": {"C#2": 0.59, "O#3": 0.4}, "moves_for_a_longest_of_1": {"Be#1": "-0.01 -0.16 -0.06", "C#2": "0.24 -0.18 0.95", "O#3": "-0.19 0.19 -0.66"}, "changes_of_bonds_with_those_moves": {"C#2–O#3": 1.7, "Be#1–C#2": -0.62, "C#2–Ga#6": -0.29, "Be#1–O#4": 0.14}, "isotopes_in_r²SCAN": [{"change": "¹³C in place of ¹²C at C#2", "wavenumber_cm⁻¹": 1397, "shift_cm⁻¹": -32.6}, {"change": "¹⁸O in place of ¹⁶O at O#3", "wavenumber_cm⁻¹": 1398, "shift_cm⁻¹": -31.8}], "by_method_cm⁻¹": {"r²SCAN": 1430, "HSE06": 1497, "PBEsol": 1433, "RPBE": 1406}, "methods'_range_as_%_of_their_mean": 6.4}, {"r²SCAN_wavenumber_cm⁻¹": 1084, "degeneracy": 1, "lies": "34% above the host's phonon bands", "motion": "It's shared by Be#1 and C#2.", "shares_of_its_kinetic_energy": {"Be#1": 0.64, "C#2": 0.17, "O#4": 0.14, "O#3": 0.02}, "moves_for_a_longest_of_1": {"Be#1": "-0.40 -0.90 -0.15", "C#2": "-0.03 0.44 0.10", "O#3": "0.03 -0.08 0.12", "O#4": "0.17 0.31 -0.06", "O#5": "0.07 0.04 -0.03"}, "changes_of_bonds_with_those_moves": {"C#2–O#3": -0.21, "Be#1–C#2": -1.14, "C#2–Ga#6": 0.43, "Be#1–O#4": 1.27, "Be#1–O#5": -0.51}, "isotopes_in_r²SCAN": [{"change": "¹³C in place of ¹²C at C#2", "wavenumber_cm⁻¹": 1078, "shift_cm⁻¹": -6.4}, {"change": "¹⁸O in place of ¹⁶O at O#4", "wavenumber_cm⁻¹": 1076, "shift_cm⁻¹": -8.0}], "by_method_cm⁻¹": {"r²SCAN": 1084, "HSE06": 1092, "PBEsol": 1064, "RPBE": 1083}, "methods'_range_as_%_of_their_mean": 2.6}, {"r²SCAN_wavenumber_cm⁻¹": 1011, "degeneracy": 1, "lies": "25% above the host's phonon bands", "motion": "It's shared by Be#1 and C#2.", "shares_of_its_kinetic_energy": {"Be#1": 0.59, "C#2": 0.2, "O#5": 0.12, "O#4": 0.05}, "moves_for_a_longest_of_1": {"Be#1": "0.74 -0.07 -0.66", "C#2": "-0.06 0.46 0.18", "O#3": "0.04 -0.08 0.07", "O#4": "-0.15 -0.15 0.04", "O#5": "-0.29 -0.01 0.19"}, "changes_of_bonds_with_those_moves": {"C#2–O#3": -0.12, "Be#1–C#2": -1.02, "C#2–Ga#6": 0.44, "Be#1–O#4": -0.71, "Be#1–O#5": 1.29}, "isotopes_in_r²SCAN": [{"change": "¹³C in place of ¹²C at C#2", "wavenumber_cm⁻¹": 1003, "shift_cm⁻¹": -8.1}, {"change": "¹⁸O in place of ¹⁶O at O#5", "wavenumber_cm⁻¹": 1004, "shift_cm⁻¹": -6.7}], "by_method_cm⁻¹": {"r²SCAN": 1011, "HSE06": 1023, "PBEsol": 995, "RPBE": 1011}, "methods'_range_as_%_of_their_mean": 2.8}], "light_atoms_in_r²SCAN": [{"atom": "C#2", "neighbours_Å": {"O#3": 1.273, "Be#1": 1.684, "Ga#6": 2.037}, "principal_axes": [{"axis": "0.21 -0.11 0.97", "force_constant_eV/Å²": 55.2, "own_wavenumber_cm⁻¹": 1119, "quartiles_cm⁻¹": [330, 1430, 1430]}, {"axis": "-0.04 0.99 0.12", "force_constant_eV/Å²": 27.5, "own_wavenumber_cm⁻¹": 790, "quartiles_cm⁻¹": [510, 780, 1010]}, {"axis": "0.98 0.06 -0.20", "force_constant_eV/Å²": 9.62, "own_wavenumber_cm⁻¹": 467, "quartiles_cm⁻¹": [330, 490, 550]}]}, {"atom": "Be#1", "neighbours_Å": {"O#4": 1.511, "O#5": 1.546, "C#2": 1.684}, "principal_axes": [{"axis": "0.55 0.83 -0.02", "force_constant_eV/Å²": 28.8, "own_wavenumber_cm⁻¹": 932, "quartiles_cm⁻¹": [540, 1080, 1080]}, {"axis": "-0.58 0.41 0.70", "force_constant_eV/Å²": 23.2, "own_wavenumber_cm⁻¹": 836, "quartiles_cm⁻¹": [580, 1010, 1010]}, {"axis": "-0.60 0.37 -0.71", "force_constant_eV/Å²": 6.67, "own_wavenumber_cm⁻¹": 449, "quartiles_cm⁻¹": [350, 470, 490]}]}], "bonds_by_method_Å": {"C#2–O#3": {"r²SCAN": 1.273, "HSE06": 1.265, "PBEsol": 1.272, "RPBE": 1.279}, "mean from Be#1 to O#4 and O#5": {"r²SCAN": 1.529, "HSE06": 1.53, "PBEsol": 1.537, "RPBE": 1.532}}, "host_crystal": {"primitive_cell_Å": ["0.0000 3.0398 0.0000", "-1.3888 0.0000 5.6410", "6.1283 -1.5199 0.0022"], "supercell_matrices": {"80 sites": [[-1, 1, -1], [2, 0, -1], [-3, -1, -1]]}}, "run_times": ["r²SCAN relaxation, force constants and local modes, in VASP, in the small cell (80 atoms): 3,899 s on 16 vCPUs (AMD EPYC).", "HSE06 relaxation and displacements, in VASP, in the small cell (80 atoms): 5,362 s on 32 vCPUs (AMD EPYC).", "PBEsol relaxation and displacements, in VASP, in the small cell (80 atoms): 557 s on 16 vCPUs (AMD EPYC).", "RPBE relaxation and displacements, in VASP, in the small cell (80 atoms): 733 s on 16 vCPUs (AMD EPYC).", "r²SCAN single point at another spin, in VASP, in the small cell (80 atoms): 213 s on 16 vCPUs (AMD EPYC)."]}